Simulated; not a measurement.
{"material": "Fm-3m YB₁₂(110) on R-3m NaInS₂(10-14)", "family": "metals on semiconductors and insulators", "design": {"substrate": "NaInS2", "film": "YB12", "fit": 1}, "method": "One abrupt interface between two stoichiometric slabs in vacuum, at 0 K, with the film strained to the substrate. Indices are on the axes of each space group's standard setting. Each crystal was relaxed beforehand in r²SCAN+rVV10 in VASP. The learned potential PET-MAD ranked its faces and endings, and with D3 chose the arrangement, and but for magnetic metals and some other magnets set the film's thinning and inner displacements and each slab's far face, which DFT holds as they are. r²SCAN+rVV10 in our DFT code (PAW, 480 eV, dipole correction) relaxed up to 6 Å on each side of the interface, and the same atoms of each slab alone, for up to three pairs of endings. The values are those of the pair with the highest work of separation less the cost of its two cuts, which is the potential's less what the bare slabs gain in DFT. Band edges are those of the unstrained bulk crystals in HSE06, plus any spin–orbit shift from r²SCAN in VASP, lined up by the atoms' potentials in each slab's middle, and followed to the interface along any field there.", "check_against_measurements": {"summary": "The barriers were compared with published measurements on 249 pairs, whatever face was measured and with a pair's two barriers related by its measured gap, and were 0.45 eV off for electrons and 0.53 for holes (root mean square), with the largest misses on wide gaps. Their differences between two substrates under one metal beat predicting none, though for electrons only narrowly without the gaps of over 5 eV, but those between two metals on one substrate didn't: they were 0.44 eV off against 0.38, though 70% of those measured at 0.2 eV or more had the right sign. The works were compared with those of 62 pairs, mostly from liquid drops on ceramics or glass and then raised by 28% (the median by which the solid metals' calculated surface energies exceed their liquids' measured surface tensions), and were 0.76 J/m² too high on average, most of all on nitrides, SiC and diamond, and their differences were worse than predicting none (1.04 against 0.54 J/m²). The dipole is unchecked. Where two metals' barriers were calculated to differ by 0.65 eV or more, the measured difference was typically a third of that, so a ranking of metals is the calculation's, and may not hold in real contacts. The 25 electron barriers that were calculated at 0.6 eV or less, with 1.5 eV or more for holes, were 0.5 eV too low on average. About a fifth of the library was added after this comparison: most of its magnets, ordered alloys and semimetals, every crystal of over 24 atoms, and those with Pr, Nd or a noble gas. Eleven electron barriers with those metals, seven of them Cr's, were then 0.77 eV off, or 0.43 without Cr on BN, which was 2.2 eV too low. Three more were stopped unfinished.", "properties": {"electron barrier": {"bar": "missed, with an error in a change of substrate of 0.63 eV, against a bar of 0.40 and 1.31 for predicting no change", "least_change_taken_as_resolved": "0.65 eV"}, "hole barrier": {"bar": "missed, with an error in a change of substrate of 0.80 eV, against a bar of 0.40 and 1.71 for predicting no change", "least_change_taken_as_resolved": "0.8 eV"}}, "failed": {"a barrier's change between two metals on one substrate": "an error of 0.44 eV, against a bar of 0.40 and 0.38 for predicting no change", "work of separation": "an error in a change of 1.04 J/m², against a bar of 0.45 and 0.54 for predicting no change"}}, "known_limit": "Against measurements of liquid metals on crystals with a gap, this method's works of separation did worse than predicting no change. They are those of ideal, clean faces, and can be many times the measured ones, above all on diamond, SiC and nitrides. Our DFT code often warns that a k-mesh, which is shifted off Γ, lacks the crystal's symmetry. For 107 bulk crystals with that warning, the HSE06 gaps were within 0.1 eV of VASP's. Its effect on the slabs is untested.", "warnings": ["Nothing tests how far the two crystals would react in time, or whether this interface could be grown. Other faces, endings or oxygen contents can give very different values."], "caution": "Some of these results are doubtful; see the notes after them.", "substrate": {"formula": "NaInS2", "space_group": "R-3m", "lattice_lengths_A": [3.808, 3.808, 19.697], "face": "(10-14)", "cells_in_the_ending": 1, "outer_planes_before_relaxing": "NaInS₂, NaInS₂ at 2.8 Å", "on_the_relaxed_bare_face": "each element's outermost atom lies at a depth of 0.0 Å for S, 0.2 Å for Na and 0.4 Å for In", "hse06_gap_eV": 2.8, "r2scan_rvv10_gap_without_spin_orbit_coupling_eV": 2.29, "spin_orbit_coupling_included": true, "bare_ionisation_energy_eV": 6.07, "bare_electron_affinity_eV": 3.27}, "film": {"formula": "YB12", "space_group": "Fm-3m", "lattice_lengths_A": [7.488, 7.488, 7.488], "face": "(110)", "cells_in_the_ending": 1, "outer_planes_before_relaxing": "YB₂, B₅ at 0.9 Å, B₅ at 1.8 Å, YB₂ at 2.6 Å", "on_the_relaxed_bare_face": "each element's outermost atom lies at a depth of 0.0 Å for Y and 0.2 Å for B", "note": "The lattice lengths are the unstrained crystal's, and the bare levels the strained film's.", "bare_work_function_eV": 3.62}, "fit": "3 cells of YB₁₂(110) on 4 of NaInS₂(10-14), with [001] along [1-210], in 120.3 Å² and 268 atoms; the film is strained by +1.7% and −0.5% in the plane and −0.3% along its normal", "values": {"electron_barrier_eV": 0.14, "hole_barrier_eV": 2.67, "work_of_separation_J_per_m2": 1.2, "shortest_distance_across_A": 1.95, "interface_dipole_eV": 0.21}, "standard_errors": {"work_of_separation_J_per_m2": 0.02, "electron_barrier_eV": 0.2, "hole_barrier_eV": 0.2, "interface_dipole_eV": 0.87, "shortest_distance_across_A": 0.01}, "definitions": {"electron_barrier_eV": "The substrate's conduction edge less the Fermi level.", "hole_barrier_eV": "The Fermi level less the substrate's valence edge.", "work_of_separation_J_per_m2": "The energy to part the interface into two relaxed slabs, with the film still strained.", "shortest_distance_across_A": "The shortest distance between an atom of the substrate and one of the film.", "interface_dipole_eV": "How far joining raises the film's levels against the substrate's, from where a common vacuum level puts them.", "standard_errors": "Rough allowances for tied endings, a field in a slab, charge in r²SCAN's bands or a semimetal's gap on the k-mesh. They aren't statistical, and leave out the method's own error."}, "search": ["the learned potential PET-MAD, with D3's dispersion, relaxed 30 placings of 3 pairs of endings, and has a work of separation of 1.41 J/m² for this one", "NaInS₂ ends, before relaxing and in one cell of its face, in NaInS₂, NaInS₂ at 2.8 Å", "YB₁₂ ends, before relaxing and in one cell of its face, in YB₂, B₅ at 0.9 Å, B₅ at 1.8 Å, YB₂ at 2.6 Å"], "other_endings": ["in the same DFT with YB₁₂ ending in B₅, B₅ at 0.9 Å, YB₂ at 1.8 Å, B₅ at 2.7 Å, which ranks 0.03 J/m² behind: electron barrier 0.14 eV, hole barrier 2.66 eV, dipole +1.90 eV and work of separation 1.24 J/m², with a bare work function of 5.31 eV for YB₁₂ and B–S nearest across (its joined cell's furthest atom, of S, moved 1.14 Å; less sure, for charge in r²SCAN's own bands)", "in the same DFT with YB₁₂ ending in B₂, B₃ at 0.9 Å, YB₂ at 1.8 Å, B₅ at 2.6 Å (the cut goes through a plane of B₅, and leaves it partly filled, with B₂), which ranks 0.56 J/m² behind: electron barrier 0.77 eV, hole barrier 2.03 eV, dipole +0.57 eV and work of separation 0.46 J/m², with a bare work function of 4.61 eV for YB₁₂ and B–S nearest across (its joined cell's furthest atom, of In, moved 1.53 Å; less sure, for a rearranged joined cell, a rearranged bare slab and the start of a reaction or of mixing)", "another pair of endings ties with the first, in this ranking or in the potential's alone, so its values could have come first"], "bonding": "shortest distance across 1.95 Å (B–S, the film's atom first); contacts within 1.17 times their covalent radii and 0.7 Å of both atoms' shortest: B–S 5.0 per nm² at 1.95–2.08 Å, B–In 3.3 per nm² at 2.52–2.56 Å, Y–S 1.7 per nm² at 2.59 Å, B–Na 1.7 per nm² at 2.69–2.70 Å, Y–Na 1.7 per nm² at 3.10 Å, Y–In 3.3 per nm² at 3.14–3.18 Å", "structure": {"cell_A": [[7.615, 0.0, 0.0], [0.0, 15.804, 0.0], [0.0, 0.0, 43.2]], "symbols": "S Na In S S Na In S S Na In S S Na In S S Na In S S Na In S S Na In S S Na In S S Na In S S Na In S S Na In S S Na In S S Na In S S Na In S S Na In S S Na In S S Na In S S Na In S S Na In S S Na In S S Na In S S Na In S S Na In S S Na In S S Na In S S Na In S S Na In S S Na In S B B B B B B B B B B Y B B B B B B B B B B B B Y B B B B B B B B B B B B Y B B B B B B B B B B B B Y B B B B B B B B B B B B Y B B B B B B B B B B B B Y B B B B B B B B B B B B Y B B B B B B B B B B B B Y B B B B B B B B B B B B Y B B B B B B B B B B B B Y B B B B B B B B B B B B Y B B B B B B B B B B B B Y B B", "substrate_atoms": 112, "positions_from_the_learned_potential_A": [[1.91, 6.94, 7.5], [3.81, 4.76, 7.66], [3.81, 0.69, 7.94], [1.9, 2.56, 7.8], [3.81, 0.84, 10.47], [1.9, 6.6, 10.41], [1.9, 2.69, 10.45], [3.81, 4.49, 10.54], [1.9, 2.69, 13.11], [3.81, 0.56, 13.21], [3.81, 4.51, 13.21], [1.9, 6.34, 13.3], [3.81, 4.52, 15.85], [1.9, 2.4, 15.95], [1.9, 6.35, 15.95], [3.81, 0.27, 16.04], [1.9, 6.36, 18.59], [3.81, 4.23, 18.69], [3.81, 0.28, 18.69], [1.9, 2.11, 18.78], [3.83, 0.3, 21.3], [1.9, 6.03, 21.4], [1.9, 2.05, 21.38], [3.78, 3.95, 21.72], [1.9, 1.85, 24.08], [7.49, 15.79, 24.32], [0.23, 3.81, 24.39], [1.9, 5.85, 24.3], [1.91, 14.84, 7.5], [3.81, 12.67, 7.66], [3.81, 8.6, 7.94], [1.9, 10.46, 7.8], [3.81, 8.74, 10.47], [1.9, 14.5, 10.41], [1.9, 10.59, 10.45], [3.81, 12.39, 10.54], [1.9, 10.59, 13.11], [3.81, 8.46, 13.21], [3.81, 12.42, 13.21], [1.9, 14.24, 13.3], [3.81, 12.42, 15.85], [1.9, 10.3, 15.95], [1.9, 14.25, 15.95], [3.81, 8.18, 16.04], [1.9, 14.26, 18.59], [3.81, 12.13, 18.69], [3.81, 8.18, 18.69], [1.9, 10.01, 18.78], [3.85, 8.2, 21.44], [1.9, 14.02, 21.37], [1.91, 10.0, 21.37], [3.81, 11.73, 21.74], [1.9, 10.07, 24.29], [0.26, 7.98, 24.23], [0.22, 12.08, 24.42], [1.91, 13.99, 24.1], [5.72, 6.94, 7.5], [0.0, 4.76, 7.66], [0.0, 0.69, 7.94], [5.71, 2.56, 7.8], [0.0, 0.84, 10.47], [5.71, 6.6, 10.41], [5.71, 2.69, 10.45], [7.62, 4.49, 10.54], [5.71, 2.69, 13.11], [7.62, 0.56, 13.21], [7.62, 4.51, 13.21], [5.71, 6.34, 13.3], [7.62, 4.52, 15.85], [5.71, 2.4, 15.95], [5.71, 6.35, 15.95], [7.62, 0.27, 16.04], [5.71, 6.36, 18.59], [7.62, 4.23, 18.69], [7.62, 0.28, 18.69], [5.71, 2.11, 18.78], [7.6, 0.3, 21.3], [5.71, 6.0, 21.4], [5.71, 2.15, 21.34], [0.03, 3.95, 21.72], [5.71, 2.02, 23.89], [3.94, 15.79, 24.29], [3.57, 3.81, 24.39], [5.71, 5.51, 25.08], [5.72, 14.84, 7.5], [0.0, 12.67, 7.66], [0.0, 8.6, 7.94], [5.71, 10.46, 7.8], [0.0, 8.74, 10.47], [5.71, 14.5, 10.41], [5.71, 10.59, 10.45], [7.62, 12.39, 10.54], [5.71, 10.59, 13.11], [7.62, 8.46, 13.21], [7.62, 12.42, 13.21], [5.71, 14.24, 13.3], [7.62, 12.42, 15.85], [5.71, 10.3, 15.95], [5.71, 14.25, 15.95], [7.62, 8.18, 16.04], [5.71, 14.26, 18.59], [7.62, 12.13, 18.69], [7.62, 8.18, 18.69], [5.71, 10.01, 18.78], [7.57, 8.2, 21.44], [5.71, 13.96, 21.27], [5.71, 10.04, 21.31], [7.62, 11.73, 21.74], [5.71, 10.28, 25.08], [3.54, 7.98, 24.24], [3.59, 12.08, 24.42], [5.71, 13.72, 23.88], [5.72, 5.65, 35.52], [1.02, 6.94, 35.7], [3.46, 3.19, 35.53], [2.8, 6.94, 35.7], [0.35, 3.19, 35.51], [7.21, 6.13, 34.99], [4.66, 4.27, 35.09], [4.22, 6.12, 34.98], [6.77, 4.27, 35.09], [1.91, 2.85, 34.81], [1.91, 5.24, 33.97], [5.71, 6.9, 34.18], [5.72, 3.37, 34.03], [1.91, 2.72, 33.07], [4.46, 4.32, 33.17], [7.07, 6.09, 33.16], [6.97, 4.32, 33.17], [4.36, 6.09, 33.16], [3.25, 3.5, 32.27], [0.64, 6.98, 32.3], [0.57, 3.5, 32.27], [3.18, 6.98, 32.29], [5.71, 5.29, 32.31], [5.71, 2.6, 31.41], [1.91, 4.37, 31.42], [1.91, 6.1, 31.41], [5.71, 5.28, 30.56], [0.62, 7.0, 30.53], [3.22, 3.54, 30.5], [3.19, 7.0, 30.53], [0.59, 3.54, 30.5], [7.02, 6.15, 29.69], [4.43, 4.38, 29.64], [4.41, 6.15, 29.69], [7.0, 4.38, 29.64], [1.91, 2.75, 29.6], [1.91, 5.33, 28.8], [5.71, 7.02, 28.84], [5.72, 3.44, 28.84], [1.91, 2.88, 27.83], [4.53, 4.33, 27.83], [7.02, 6.15, 27.91], [6.9, 4.33, 27.83], [4.41, 6.15, 27.91], [3.33, 3.46, 26.89], [0.61, 7.05, 27.05], [0.49, 3.46, 26.89], [3.2, 7.05, 27.05], [5.71, 5.35, 27.01], [5.71, 2.55, 26.38], [1.91, 4.33, 26.54], [1.91, 6.07, 26.26], [5.72, 10.92, 35.52], [1.02, 12.21, 35.7], [3.46, 8.46, 35.53], [2.8, 12.21, 35.7], [0.35, 8.46, 35.51], [7.21, 11.4, 34.99], [4.66, 9.54, 35.09], [4.22, 11.39, 34.98], [6.77, 9.54, 35.09], [1.91, 8.12, 34.81], [1.91, 10.51, 33.97], [5.71, 12.17, 34.18], [5.72, 8.64, 34.03], [1.91, 7.99, 33.07], [4.46, 9.59, 33.17], [7.07, 11.36, 33.16], [6.97, 9.59, 33.17], [4.36, 11.36, 33.16], [3.25, 8.76, 32.27], [0.64, 12.25, 32.3], [0.57, 8.76, 32.27], [3.18, 12.25, 32.29], [5.71, 10.56, 32.31], [5.71, 7.87, 31.41], [1.91, 9.64, 31.42], [1.91, 11.36, 31.41], [5.71, 10.56, 30.56], [0.63, 12.24, 30.5], [3.22, 8.78, 30.52], [3.19, 12.24, 30.5], [0.59, 8.78, 30.52], [7.03, 11.39, 29.64], [4.44, 9.62, 29.7], [4.4, 11.39, 29.64], [6.99, 9.62, 29.7], [1.91, 7.91, 29.67], [1.91, 10.46, 28.8], [5.71, 12.32, 28.87], [5.72, 8.75, 28.84], [1.91, 7.91, 27.97], [4.42, 9.64, 27.91], [6.91, 11.46, 27.83], [7.01, 9.64, 27.91], [4.52, 11.46, 27.83], [3.2, 8.75, 27.03], [0.49, 12.35, 26.9], [0.61, 8.75, 27.04], [3.33, 12.35, 26.9], [5.71, 10.45, 27.01], [5.72, 7.9, 26.45], [1.91, 9.72, 26.27], [1.91, 11.48, 26.55], [5.72, 0.38, 35.52], [1.02, 1.67, 35.7], [3.46, 13.73, 35.53], [2.8, 1.67, 35.7], [0.35, 13.73, 35.51], [7.21, 0.86, 34.99], [4.66, 14.81, 35.09], [4.22, 0.85, 34.98], [6.77, 14.81, 35.09], [1.91, 13.39, 34.81], [1.91, 15.77, 33.97], [5.71, 1.64, 34.18], [5.72, 13.9, 34.03], [1.91, 13.26, 33.07], [4.46, 14.85, 33.17], [7.07, 0.82, 33.16], [6.97, 14.86, 33.17], [4.36, 0.82, 33.16], [3.25, 14.03, 32.27], [0.64, 1.72, 32.3], [0.57, 14.03, 32.27], [3.18, 1.71, 32.29], [5.71, 0.02, 32.31], [5.71, 13.13, 31.41], [1.91, 14.91, 31.42], [1.91, 0.83, 31.41], [5.72, 0.02, 30.56], [0.67, 1.75, 30.5], [3.17, 14.02, 30.49], [3.14, 1.75, 30.5], [0.65, 14.03, 30.49], [7.06, 0.87, 29.72], [4.4, 14.9, 29.72], [4.37, 0.87, 29.72], [7.03, 14.9, 29.72], [1.91, 13.08, 29.58], [1.91, 15.78, 28.77], [5.71, 1.67, 28.79], [5.72, 14.06, 28.84], [1.91, 12.95, 27.82], [4.36, 14.91, 27.92], [7.14, 0.89, 27.91], [7.07, 14.91, 27.92], [4.29, 0.89, 27.92], [3.13, 14.08, 26.99], [0.76, 1.73, 27.0], [0.69, 14.08, 26.99], [3.05, 1.73, 27.0], [5.71, 0.13, 27.33], [5.71, 13.24, 26.41], [1.91, 14.92, 25.89], [1.91, 0.86, 25.89]], "relaxed_positions_A": [[1.91, 6.94, 7.5], [3.81, 4.76, 7.66], [3.81, 0.69, 7.94], [1.9, 2.56, 7.8], [3.81, 0.84, 10.47], [1.9, 6.6, 10.41], [1.9, 2.69, 10.45], [3.81, 4.49, 10.54], [1.9, 2.69, 13.11], [3.81, 0.56, 13.21], [3.81, 4.51, 13.21], [1.9, 6.34, 13.3], [3.81, 4.52, 15.85], [1.9, 2.4, 15.95], [1.9, 6.35, 15.95], [3.81, 0.27, 16.04], [1.9, 6.36, 18.59], [3.81, 4.23, 18.69], [3.81, 0.28, 18.69], [1.9, 2.11, 18.78], [3.83, 0.29, 21.27], [1.9, 6.02, 21.45], [1.9, 2.05, 21.42], [3.77, 3.93, 21.66], [1.9, 1.79, 24.09], [7.37, 15.77, 24.53], [0.23, 3.78, 24.46], [1.9, 5.81, 24.31], [1.91, 14.84, 7.5], [3.81, 12.67, 7.66], [3.81, 8.6, 7.94], [1.9, 10.46, 7.8], [3.81, 8.74, 10.47], [1.9, 14.5, 10.41], [1.9, 10.59, 10.45], [3.81, 12.39, 10.54], [1.9, 10.59, 13.11], [3.81, 8.46, 13.21], [3.81, 12.42, 13.21], [1.9, 14.24, 13.3], [3.81, 12.42, 15.85], [1.9, 10.3, 15.95], [1.9, 14.25, 15.95], [3.81, 8.18, 16.04], [1.9, 14.26, 18.59], [3.81, 12.13, 18.69], [3.81, 8.18, 18.69], [1.9, 10.01, 18.78], [3.86, 8.19, 21.42], [1.9, 14.03, 21.41], [1.9, 10.01, 21.44], [3.8, 11.74, 21.68], [1.9, 10.07, 24.25], [0.29, 7.95, 24.31], [0.22, 12.07, 24.51], [1.9, 14.05, 24.12], [5.72, 6.94, 7.5], [0.0, 4.76, 7.66], [0.0, 0.69, 7.94], [5.71, 2.56, 7.8], [0.0, 0.84, 10.47], [5.71, 6.6, 10.41], [5.71, 2.69, 10.45], [7.62, 4.49, 10.54], [5.71, 2.69, 13.11], [7.62, 0.56, 13.21], [7.62, 4.51, 13.21], [5.71, 6.34, 13.3], [7.62, 4.52, 15.85], [5.71, 2.4, 15.95], [5.71, 6.35, 15.95], [7.62, 0.27, 16.04], [5.71, 6.36, 18.59], [7.62, 4.23, 18.69], [7.62, 0.28, 18.69], [5.71, 2.11, 18.78], [7.59, 0.29, 21.27], [5.71, 5.97, 21.49], [5.71, 2.16, 21.36], [0.04, 3.93, 21.66], [5.71, 2.04, 23.9], [4.05, 15.77, 24.51], [3.58, 3.78, 24.46], [5.71, 5.51, 25.15], [5.72, 14.84, 7.5], [0.0, 12.67, 7.66], [0.0, 8.6, 7.94], [5.71, 10.46, 7.8], [0.0, 8.74, 10.47], [5.71, 14.5, 10.41], [5.71, 10.59, 10.45], [7.62, 12.39, 10.54], [5.71, 10.59, 13.11], [7.62, 8.46, 13.21], [7.62, 12.42, 13.21], [5.71, 14.24, 13.3], [7.62, 12.42, 15.85], [5.71, 10.3, 15.95], [5.71, 14.25, 15.95], [7.62, 8.18, 16.04], [5.71, 14.26, 18.59], [7.62, 12.13, 18.69], [7.62, 8.18, 18.69], [5.71, 10.01, 18.78], [7.57, 8.19, 21.42], [5.71, 13.97, 21.3], [5.71, 10.07, 21.32], [7.62, 11.74, 21.68], [5.71, 10.29, 25.15], [3.52, 7.95, 24.31], [3.58, 12.07, 24.51], [5.71, 13.65, 23.89], [5.72, 5.67, 35.63], [1.02, 6.96, 35.82], [3.46, 3.21, 35.64], [2.8, 6.96, 35.82], [0.35, 3.21, 35.63], [7.21, 6.15, 35.1], [4.66, 4.29, 35.21], [4.22, 6.14, 35.1], [6.77, 4.29, 35.2], [1.9, 2.87, 34.93], [1.91, 5.26, 34.09], [5.71, 6.92, 34.3], [5.71, 3.39, 34.14], [1.9, 2.74, 33.19], [4.45, 4.34, 33.29], [7.07, 6.11, 33.28], [6.97, 4.34, 33.29], [4.36, 6.11, 33.28], [3.25, 3.52, 32.39], [0.63, 7.0, 32.41], [0.56, 3.51, 32.39], [3.18, 7.0, 32.41], [5.71, 5.31, 32.43], [5.71, 2.62, 31.53], [1.91, 4.39, 31.53], [1.9, 6.12, 31.53], [5.71, 5.3, 30.69], [0.61, 7.02, 30.65], [3.23, 3.56, 30.62], [3.2, 7.02, 30.65], [0.58, 3.56, 30.62], [7.0, 6.16, 29.79], [4.45, 4.38, 29.75], [4.43, 6.16, 29.79], [6.97, 4.38, 29.75], [1.9, 2.8, 29.72], [1.9, 5.36, 28.9], [5.71, 7.04, 28.9], [5.71, 3.43, 28.94], [1.9, 2.87, 27.94], [4.55, 4.32, 27.92], [7.04, 6.15, 28.0], [6.87, 4.32, 27.92], [4.38, 6.15, 28.0], [3.33, 3.44, 26.99], [0.68, 7.05, 27.15], [0.48, 3.44, 26.99], [3.13, 7.05, 27.15], [5.71, 5.38, 27.1], [5.71, 2.5, 26.44], [1.9, 4.33, 26.61], [1.91, 6.01, 26.25], [5.72, 10.94, 35.63], [1.02, 12.23, 35.82], [3.46, 8.48, 35.64], [2.8, 12.23, 35.82], [0.35, 8.48, 35.63], [7.21, 11.42, 35.1], [4.66, 9.56, 35.21], [4.22, 11.41, 35.1], [6.77, 9.56, 35.2], [1.9, 8.14, 34.93], [1.91, 10.52, 34.09], [5.71, 12.19, 34.3], [5.71, 8.65, 34.14], [1.9, 8.01, 33.19], [4.45, 9.61, 33.29], [7.07, 11.38, 33.28], [6.97, 9.61, 33.29], [4.36, 11.38, 33.28], [3.25, 8.78, 32.39], [0.63, 12.27, 32.41], [0.56, 8.78, 32.39], [3.18, 12.27, 32.41], [5.71, 10.58, 32.43], [5.71, 7.89, 31.53], [1.91, 9.66, 31.53], [1.9, 11.38, 31.53], [5.71, 10.53, 30.68], [0.59, 12.25, 30.63], [3.22, 8.8, 30.64], [3.22, 12.25, 30.63], [0.59, 8.8, 30.64], [6.98, 11.43, 29.76], [4.44, 9.64, 29.78], [4.44, 11.42, 29.76], [6.99, 9.65, 29.78], [1.9, 7.92, 29.8], [1.9, 10.45, 28.91], [5.71, 12.37, 28.93], [5.71, 8.76, 28.91], [1.9, 7.91, 28.13], [4.4, 9.64, 27.99], [6.88, 11.47, 27.92], [7.02, 9.64, 27.99], [4.54, 11.47, 27.92], [3.16, 8.76, 27.13], [0.49, 12.36, 27.0], [0.65, 8.76, 27.13], [3.32, 12.36, 27.0], [5.71, 10.43, 27.09], [5.71, 7.9, 26.5], [1.9, 9.75, 26.3], [1.9, 11.46, 26.6], [5.72, 0.4, 35.63], [1.02, 1.69, 35.82], [3.46, 13.75, 35.64], [2.8, 1.69, 35.82], [0.35, 13.74, 35.63], [7.21, 0.88, 35.1], [4.66, 14.83, 35.21], [4.22, 0.87, 35.1], [6.77, 14.83, 35.2], [1.9, 13.41, 34.93], [1.91, 15.79, 34.09], [5.71, 1.65, 34.3], [5.71, 13.92, 34.14], [1.9, 13.28, 33.19], [4.45, 14.87, 33.29], [7.07, 0.84, 33.28], [6.97, 14.88, 33.29], [4.36, 0.84, 33.28], [3.25, 14.05, 32.39], [0.63, 1.73, 32.41], [0.56, 14.05, 32.39], [3.18, 1.73, 32.41], [5.71, 0.04, 32.43], [5.71, 13.15, 31.53], [1.91, 14.92, 31.53], [1.9, 0.85, 31.53], [5.71, 0.01, 30.69], [0.66, 1.76, 30.61], [3.16, 14.04, 30.59], [3.15, 1.76, 30.61], [0.65, 14.04, 30.59], [7.03, 0.89, 29.82], [4.41, 14.91, 29.82], [4.39, 0.89, 29.81], [7.02, 14.91, 29.82], [1.9, 13.02, 29.72], [1.9, 15.8, 28.9], [5.71, 1.7, 28.89], [5.71, 14.09, 28.89], [1.9, 12.93, 27.95], [4.31, 14.94, 28.02], [7.11, 0.87, 28.02], [7.11, 14.94, 28.02], [4.31, 0.87, 28.02], [2.99, 14.09, 27.15], [0.81, 1.71, 27.12], [0.82, 14.09, 27.15], [3.0, 1.71, 27.12], [5.71, 0.0, 27.25], [5.71, 13.31, 26.46], [1.91, 14.93, 25.87], [1.91, 0.83, 25.9]], "largest_force_eV_per_A": 0.069}, "notes_on_the_results": {"warnings": ["The Fermi level has reached r²SCAN's own conduction band, whose carriers hold it back, so the barriers are less sure. The edges are read just behind the relaxed atoms."]}, "run_times": ["structure search with the learned potential PET-MAD and D3 (268 atoms): 894 s on 16 vCPUs (AMD EPYC).", "r²SCAN+rVV10 potentials and edges of a bulk crystal in our DFT code (4 atoms): 4 s on 16 vCPUs (AMD EPYC).", "HSE06 band edges of a bulk crystal in our DFT code (4 atoms): 7 s on 16 vCPUs (AMD EPYC).", "r²SCAN+rVV10 relaxation of a slab in our DFT code, 10 runs (112 to 268 atoms): 52 to 3,756 s each on 16 vCPUs (AMD EPYC, Intel Xeon).", "r²SCAN+rVV10 single point of a slab in our DFT code, 7 runs (112 to 268 atoms): 70 to 520 s each on 16 vCPUs (Intel Xeon)."]}